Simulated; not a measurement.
{"material": "I4/mcm CuAl₂(211) on Pnma SrIn₂O₄(100)", "family": "metals on semiconductors and insulators", "design": {"substrate": "SrIn2O4", "film": "CuAl2", "fit": 1}, "method": "One abrupt interface between two stoichiometric slabs in vacuum, at 0 K, with the film strained to the substrate. Indices are on the axes of each space group's standard setting. Each crystal was relaxed beforehand in r²SCAN+rVV10 in VASP. The learned potential PET-MAD ranked its faces and endings, and with D3 chose the arrangement, and but for magnetic metals and some other magnets set the film's thinning and inner displacements and each slab's far face, which DFT holds as they are. r²SCAN+rVV10 in our DFT code (PAW, 480 eV, dipole correction) relaxed up to 6 Å on each side of the interface, and the same atoms of each slab alone, for up to three pairs of endings. The values are those of the pair with the highest work of separation less the cost of its two cuts, which is the potential's less what the bare slabs gain in DFT. Band edges are those of the unstrained bulk crystals in HSE06, plus any spin–orbit shift from r²SCAN in VASP, lined up by the atoms' potentials in each slab's middle, and followed to the interface along any field there.", "check_against_measurements": {"summary": "The barriers were compared with published measurements on 249 pairs, whatever face was measured and with a pair's two barriers related by its measured gap, and were 0.45 eV off for electrons and 0.53 for holes (root mean square), with the largest misses on wide gaps. Their differences between two substrates under one metal beat predicting none, though for electrons only narrowly without the gaps of over 5 eV, but those between two metals on one substrate didn't: they were 0.44 eV off against 0.38, though 70% of those measured at 0.2 eV or more had the right sign. The works were compared with those of 62 pairs, mostly from liquid drops on ceramics or glass and then raised by 28% (the median by which the solid metals' calculated surface energies exceed their liquids' measured surface tensions), and were 0.76 J/m² too high on average, most of all on nitrides, SiC and diamond, and their differences were worse than predicting none (1.04 against 0.54 J/m²). The dipole is unchecked. Where two metals' barriers were calculated to differ by 0.65 eV or more, the measured difference was typically a third of that, so a ranking of metals is the calculation's, and may not hold in real contacts. The 25 electron barriers that were calculated at 0.6 eV or less, with 1.5 eV or more for holes, were 0.5 eV too low on average. About a fifth of the library was added after this comparison: most of its magnets, ordered alloys and semimetals, every crystal of over 24 atoms, and those with Pr, Nd or a noble gas. Eleven electron barriers with those metals, seven of them Cr's, were then 0.77 eV off, or 0.43 without Cr on BN, which was 2.2 eV too low. Three more were stopped unfinished.", "properties": {"electron barrier": {"bar": "missed, with an error in a change of substrate of 0.63 eV, against a bar of 0.40 and 1.31 for predicting no change", "least_change_taken_as_resolved": "0.65 eV"}, "hole barrier": {"bar": "missed, with an error in a change of substrate of 0.80 eV, against a bar of 0.40 and 1.71 for predicting no change", "least_change_taken_as_resolved": "0.8 eV"}}, "failed": {"a barrier's change between two metals on one substrate": "an error of 0.44 eV, against a bar of 0.40 and 0.38 for predicting no change", "work of separation": "an error in a change of 1.04 J/m², against a bar of 0.45 and 0.54 for predicting no change"}}, "known_limit": "Against measurements of liquid metals on crystals with a gap, this method's works of separation did worse than predicting no change. They are those of ideal, clean faces, and can be many times the measured ones, above all on diamond, SiC and nitrides.", "warnings": ["Only those faces of SrIn₂O₄ that have small cells were tried, so it may have one of lower energy.", "Nothing tests how far the two crystals would react in time, or whether this interface could be grown. Other faces, endings or oxygen contents can give very different values."], "caution": "Some of these results are doubtful; see the notes after them.", "substrate": {"formula": "SrIn2O4", "space_group": "Pnma", "lattice_lengths_A": [9.829, 3.275, 11.516], "face": "(100)", "cells_in_the_ending": 1, "outer_planes_before_relaxing": "O, In₂O at 0.4 Å, O at 1.0 Å, O at 1.4 Å", "on_the_relaxed_bare_face": "each element's outermost atom lies at a depth of 0.0 Å for O, 0.4 Å for In and 3.5 Å for Sr", "hse06_gap_eV": 3.49, "r2scan_rvv10_gap_without_spin_orbit_coupling_eV": 2.58, "spin_orbit_coupling_included": true, "bare_ionisation_energy_eV": 7.34, "bare_electron_affinity_eV": 3.86}, "film": {"formula": "CuAl2", "space_group": "I4/mcm", "lattice_lengths_A": [5.99, 5.99, 4.791], "face": "(211)", "cells_in_the_ending": 1, "outer_planes_before_relaxing": "CuAl, Al₂ at 0.6 Å, CuAl at 1.1 Å, CuAl at 2.4 Å", "on_the_relaxed_bare_face": "each element's outermost atom lies at a depth of 0.0 Å for Cu and 0.4 Å for Al", "note": "The lattice lengths are the unstrained crystal's, and the bare levels the strained film's.", "bare_work_function_eV": 4.25}, "fit": "3 cells of CuAl₂(211) on 3 of SrIn₂O₄(100), with [1-31] along [010], in 113.1 Å² and 258 atoms; the film is strained by +3.7% and −1.1% in the plane and −1.0% along its normal", "values": {"electron_barrier_eV": 0.09, "hole_barrier_eV": 3.4, "work_of_separation_J_per_m2": 2.45, "shortest_distance_across_A": 1.77, "interface_dipole_eV": 0.3}, "standard_errors": {"electron_barrier_eV": 0.2, "hole_barrier_eV": 0.2, "interface_dipole_eV": 0.2}, "definitions": {"electron_barrier_eV": "The substrate's conduction edge less the Fermi level.", "hole_barrier_eV": "The Fermi level less the substrate's valence edge.", "work_of_separation_J_per_m2": "The energy to part the interface into two relaxed slabs, with the film still strained.", "shortest_distance_across_A": "The shortest distance between an atom of the substrate and one of the film.", "interface_dipole_eV": "How far joining raises the film's levels against the substrate's, from where a common vacuum level puts them.", "standard_errors": "Rough allowances for tied endings, a field in a slab, charge in r²SCAN's bands or a semimetal's gap on the k-mesh. They aren't statistical, and leave out the method's own error."}, "search": ["the learned potential PET-MAD, with D3's dispersion, relaxed 48 placings of 3 pairs of endings, and has a work of separation of 2.51 J/m² for this one", "SrIn₂O₄ ends, before relaxing and in one cell of its face, in O, In₂O at 0.4 Å, O at 1.0 Å, O at 1.4 Å", "CuAl₂ ends, before relaxing and in one cell of its face, in CuAl, Al₂ at 0.6 Å, CuAl at 1.1 Å, CuAl at 2.4 Å"], "other_endings": ["in the same DFT with SrIn₂O₄ ending in O, Sr₂ at 0.4 Å, O at 0.8 Å, O at 1.7 Å, which ranks 0.92 J/m² behind: electron barrier −0.09 eV, hole barrier 3.58 eV, dipole +2.74 eV and work of separation 1.53 J/m², with a bare ionisation energy of 5.09 eV for SrIn₂O₄ and Al–O nearest across (its joined cell's furthest atom, of Cu, moved 2.44 Å; less sure, for a field in a slab, a negative barrier, states deep in a bare slab's gap and a rearranged joined cell)", "in the same DFT with SrIn₂O₄ ending in Sr, O at 0.4 Å, O at 1.2 Å, In₂O at 1.6 Å (the cut goes through a plane of Sr₂, and leaves it partly filled, with Sr), which ranks 1.34 J/m² behind: electron barrier 0.44 eV, hole barrier 3.05 eV, dipole +1.83 eV and work of separation 0.97 J/m², with a bare ionisation energy of 5.46 eV for SrIn₂O₄ and Al–O nearest across (its joined cell's furthest atom, of Al, moved 0.93 Å)"], "bonding": "shortest distance across 1.77 Å (Al–O, the film's atom first); contacts within 1.17 times their covalent radii and 0.7 Å of both atoms' shortest: Al–O 7.1 per nm² at 1.77–1.89 Å, Cu–O 0.9 per nm² at 1.95 Å, Cu–In 3.5 per nm² at 2.56–2.86 Å, Al–In 4.4 per nm² at 2.68–2.98 Å", "structure": {"cell_A": [[9.824, 0.0, 0.0], [0.0, 11.516, 0.0], [0.0, 0.0, 44.8]], "symbols": "O Sr Sr O O In O In O O In O In O O Sr Sr O O In O In O O In O In O O Sr Sr O O In O In O O In O In O O Sr Sr O O In O In O O In O In O O Sr Sr O O In O In O O In O In O O Sr Sr O O In O In O O In O In O O Sr Sr O O In O In O O In O In O O Sr Sr O O In O In O O In O In O O Sr Sr O O In O In O O In O In O O Sr Sr O O In O In O O In O In O O Sr Sr O O In O In O O In O In O O Sr Sr O O In O In O O In O In O Cu Al Al Al Al Cu Cu Al Al Al Al Cu Cu Al Al Al Al Cu Cu Al Al Al Al Cu Cu Al Al Al Al Cu Cu Al Al Al Al Cu Cu Al Al Al Al Cu Cu Al Al Al Al Cu Cu Al Al Al Al Cu Cu Al Al Al Al Cu Cu Al Al Al Al Cu Cu Al Al Al Al Cu Cu Al Al Al Al Cu Cu Al Al Al Al Cu Cu Al Al Al Al Cu", "substrate_atoms": 168, "positions_from_the_learned_potential_A": [[2.46, 7.84, 7.24], [0.82, 9.39, 7.44], [2.46, 3.89, 7.73], [0.82, 2.05, 7.97], [0.82, 5.4, 8.7], [2.45, 6.97, 9.1], [2.46, 10.64, 9.02], [2.46, 1.25, 9.22], [0.82, 8.21, 9.83], [2.46, 3.24, 10.2], [0.82, 10.22, 10.58], [0.82, 0.82, 10.71], [0.82, 4.53, 10.74], [2.46, 5.98, 11.08], [2.46, 9.62, 11.95], [0.82, 7.52, 12.31], [2.46, 1.76, 12.43], [0.82, 3.83, 12.8], [0.82, 0.24, 13.64], [2.46, 10.29, 14.03], [2.46, 6.62, 14.04], [2.46, 4.48, 14.14], [0.82, 9.01, 14.61], [2.46, 2.5, 15.05], [0.82, 7.04, 15.52], [0.82, 4.9, 15.62], [0.82, 1.22, 15.63], [2.46, 11.28, 16.02], [2.46, 7.68, 16.86], [0.82, 9.76, 17.23], [2.46, 4.0, 17.34], [0.82, 1.93, 17.71], [0.82, 5.52, 18.55], [2.46, 6.98, 18.95], [2.46, 10.66, 18.95], [2.46, 1.28, 19.06], [0.82, 8.26, 19.52], [2.46, 3.25, 19.96], [0.82, 10.24, 20.43], [0.82, 0.86, 20.54], [0.82, 4.53, 20.54], [2.46, 5.99, 20.96], [2.46, 9.63, 21.77], [0.85, 7.51, 22.16], [2.44, 1.74, 22.19], [0.92, 3.87, 22.72], [0.84, 0.29, 23.5], [2.46, 10.33, 23.87], [2.49, 6.54, 23.95], [2.6, 4.47, 24.0], [0.85, 9.02, 24.23], [2.22, 2.77, 25.32], [0.98, 7.33, 25.48], [0.4, 4.38, 26.74], [0.63, 1.16, 25.46], [2.42, 11.39, 25.87], [5.73, 7.84, 7.24], [4.09, 9.39, 7.44], [5.73, 3.89, 7.73], [4.09, 2.05, 7.97], [4.09, 5.4, 8.7], [5.73, 6.97, 9.1], [5.73, 10.64, 9.02], [5.73, 1.25, 9.22], [4.09, 8.21, 9.83], [5.73, 3.24, 10.2], [4.09, 10.22, 10.58], [4.09, 0.82, 10.71], [4.09, 4.53, 10.74], [5.73, 5.98, 11.08], [5.73, 9.62, 11.95], [4.09, 7.52, 12.31], [5.73, 1.76, 12.43], [4.09, 3.83, 12.8], [4.09, 0.24, 13.64], [5.73, 10.29, 14.03], [5.73, 6.62, 14.04], [5.73, 4.48, 14.14], [4.09, 9.01, 14.61], [5.73, 2.5, 15.05], [4.09, 7.04, 15.52], [4.09, 4.9, 15.62], [4.09, 1.22, 15.63], [5.73, 11.28, 16.02], [5.73, 7.68, 16.86], [4.09, 9.76, 17.23], [5.73, 4.0, 17.34], [4.09, 1.93, 17.71], [4.09, 5.52, 18.55], [5.73, 6.98, 18.95], [5.73, 10.66, 18.95], [5.73, 1.28, 19.06], [4.09, 8.26, 19.52], [5.73, 3.25, 19.96], [4.09, 10.24, 20.43], [4.09, 0.86, 20.54], [4.09, 4.53, 20.54], [5.73, 6.0, 20.96], [5.72, 9.62, 21.76], [4.11, 7.52, 22.1], [5.71, 1.76, 22.23], [4.12, 3.83, 22.68], [4.01, 0.33, 23.57], [5.71, 10.28, 23.86], [5.82, 6.55, 23.98], [5.82, 4.43, 24.11], [4.08, 8.98, 24.19], [5.68, 2.41, 24.68], [4.18, 7.2, 25.32], [4.18, 4.81, 25.51], [4.06, 1.33, 25.53], [5.57, 11.23, 25.89], [9.01, 7.84, 7.24], [7.37, 9.39, 7.44], [9.01, 3.89, 7.73], [7.37, 2.05, 7.97], [7.37, 5.4, 8.7], [9.0, 6.97, 9.1], [9.01, 10.64, 9.02], [9.01, 1.25, 9.22], [7.37, 8.21, 9.83], [9.01, 3.24, 10.2], [7.37, 10.22, 10.58], [7.37, 0.82, 10.71], [7.37, 4.53, 10.74], [9.01, 5.98, 11.08], [9.01, 9.62, 11.95], [7.37, 7.52, 12.31], [9.01, 1.76, 12.43], [7.37, 3.83, 12.8], [7.37, 0.24, 13.64], [9.01, 10.29, 14.03], [9.01, 6.62, 14.04], [9.01, 4.48, 14.14], [7.37, 9.01, 14.61], [9.01, 2.5, 15.05], [7.37, 7.04, 15.52], [7.37, 4.9, 15.62], [7.37, 1.22, 15.63], [9.01, 11.28, 16.02], [9.01, 7.68, 16.86], [7.37, 9.76, 17.23], [9.01, 4.0, 17.34], [7.37, 1.93, 17.71], [7.37, 5.52, 18.55], [9.01, 6.98, 18.95], [9.01, 10.66, 18.95], [9.01, 1.28, 19.06], [7.37, 8.26, 19.52], [9.01, 3.25, 19.96], [7.37, 10.24, 20.43], [7.37, 0.86, 20.54], [7.37, 4.53, 20.54], [9.02, 5.98, 21.01], [9.01, 9.61, 21.76], [7.38, 7.5, 22.12], [8.97, 1.69, 22.24], [7.37, 3.87, 22.62], [7.28, 0.23, 23.49], [8.97, 10.24, 23.83], [9.24, 6.55, 24.07], [9.03, 4.46, 23.85], [7.34, 8.93, 24.18], [8.97, 2.49, 24.72], [7.46, 7.18, 25.38], [7.61, 4.78, 25.43], [7.3, 1.25, 25.44], [8.86, 11.24, 25.68], [7.13, 2.77, 37.56], [4.73, 10.69, 37.19], [4.84, 2.24, 36.98], [9.16, 1.11, 37.11], [2.32, 0.38, 36.8], [6.73, 0.57, 36.59], [3.0, 2.34, 35.33], [7.2, 2.59, 35.08], [3.82, 9.55, 34.78], [4.94, 0.64, 34.7], [8.11, 11.49, 34.46], [2.5, 0.24, 34.22], [2.03, 9.71, 33.02], [2.97, 2.31, 32.8], [6.14, 1.61, 32.52], [0.73, 0.36, 32.44], [3.88, 11.19, 32.1], [8.11, 11.48, 31.92], [4.35, 1.76, 30.74], [2.04, 9.74, 30.54], [1.96, 1.28, 30.2], [6.32, 0.12, 30.11], [6.24, 3.21, 29.89], [3.91, 11.26, 29.44], [3.39, 9.14, 28.47], [4.13, 2.07, 28.29], [7.79, 1.34, 28.22], [2.14, 11.16, 27.63], [5.36, 10.48, 27.48], [6.24, 3.0, 27.42], [3.85, 6.6, 37.56], [1.45, 3.01, 37.19], [1.56, 6.08, 36.98], [5.88, 4.95, 37.11], [8.87, 4.22, 36.8], [3.45, 4.4, 36.59], [9.55, 6.18, 35.33], [3.93, 6.42, 35.08], [0.55, 1.87, 34.78], [1.67, 4.48, 34.7], [4.84, 3.81, 34.46], [9.05, 4.08, 34.22], [8.58, 2.03, 33.02], [9.52, 6.15, 32.8], [2.87, 5.45, 32.52], [7.28, 4.2, 32.44], [0.63, 3.52, 32.17], [4.82, 3.79, 31.93], [1.04, 5.54, 30.69], [8.7, 2.04, 30.57], [8.44, 5.05, 30.0], [3.05, 3.99, 30.05], [2.87, 7.08, 29.85], [0.64, 3.44, 29.61], [0.42, 1.41, 28.3], [0.92, 5.59, 28.11], [4.22, 4.79, 27.32], [8.4, 4.16, 26.91], [1.74, 3.15, 27.09], [2.73, 7.05, 27.42], [0.58, 10.44, 37.56], [8.0, 6.85, 37.19], [8.11, 9.92, 36.98], [2.61, 8.79, 37.11], [5.59, 8.06, 36.8], [0.18, 8.24, 36.59], [6.28, 10.02, 35.33], [0.65, 10.26, 35.08], [7.1, 5.71, 34.78], [8.22, 8.32, 34.7], [1.56, 7.65, 34.46], [5.77, 7.92, 34.22], [5.3, 5.87, 33.02], [6.25, 9.98, 32.8], [9.42, 9.29, 32.52], [4.0, 8.04, 32.44], [7.15, 7.33, 32.18], [1.55, 7.59, 31.93], [7.6, 9.42, 30.82], [5.22, 5.85, 30.52], [5.16, 9.07, 30.26], [9.46, 7.71, 30.29], [9.5, 10.91, 29.85], [7.02, 7.32, 29.69], [6.5, 5.25, 28.38], [7.56, 9.44, 28.37], [0.89, 8.76, 28.13], [5.23, 7.44, 27.95], [8.48, 6.98, 27.83], [9.39, 10.75, 27.47]], "relaxed_positions_A": [[2.46, 7.84, 7.24], [0.82, 9.39, 7.44], [2.46, 3.89, 7.73], [0.82, 2.05, 7.97], [0.82, 5.4, 8.7], [2.45, 6.97, 9.1], [2.46, 10.64, 9.02], [2.46, 1.25, 9.22], [0.82, 8.21, 9.83], [2.46, 3.24, 10.2], [0.82, 10.22, 10.58], [0.82, 0.82, 10.71], [0.82, 4.53, 10.74], [2.46, 5.98, 11.08], [2.46, 9.62, 11.95], [0.82, 7.52, 12.31], [2.46, 1.76, 12.43], [0.82, 3.83, 12.8], [0.82, 0.24, 13.64], [2.46, 10.29, 14.03], [2.46, 6.62, 14.04], [2.46, 4.48, 14.14], [0.82, 9.01, 14.61], [2.46, 2.5, 15.05], [0.82, 7.04, 15.52], [0.82, 4.9, 15.62], [0.82, 1.22, 15.63], [2.46, 11.28, 16.02], [2.46, 7.68, 16.86], [0.82, 9.76, 17.23], [2.46, 4.0, 17.34], [0.82, 1.93, 17.71], [0.82, 5.52, 18.55], [2.46, 6.98, 18.95], [2.46, 10.66, 18.95], [2.46, 1.28, 19.06], [0.82, 8.26, 19.52], [2.46, 3.25, 19.96], [0.82, 10.24, 20.43], [0.82, 0.86, 20.54], [0.82, 4.53, 20.54], [2.46, 5.99, 20.94], [2.46, 9.64, 21.75], [0.85, 7.51, 22.16], [2.44, 1.75, 22.21], [0.93, 3.88, 22.7], [0.84, 0.3, 23.5], [2.45, 10.35, 23.88], [2.48, 6.55, 23.95], [2.6, 4.48, 24.03], [0.83, 9.03, 24.19], [2.2, 2.82, 25.36], [0.93, 7.36, 25.45], [0.35, 4.4, 26.83], [0.63, 1.16, 25.49], [2.42, 11.38, 25.88], [5.73, 7.84, 7.24], [4.09, 9.39, 7.44], [5.73, 3.89, 7.73], [4.09, 2.05, 7.97], [4.09, 5.4, 8.7], [5.73, 6.97, 9.1], [5.73, 10.64, 9.02], [5.73, 1.25, 9.22], [4.09, 8.21, 9.83], [5.73, 3.24, 10.2], [4.09, 10.22, 10.58], [4.09, 0.82, 10.71], [4.09, 4.53, 10.74], [5.73, 5.98, 11.08], [5.73, 9.62, 11.95], [4.09, 7.52, 12.31], [5.73, 1.76, 12.43], [4.09, 3.83, 12.8], [4.09, 0.24, 13.64], [5.73, 10.29, 14.03], [5.73, 6.62, 14.04], [5.73, 4.48, 14.14], [4.09, 9.01, 14.61], [5.73, 2.5, 15.05], [4.09, 7.04, 15.52], [4.09, 4.9, 15.62], [4.09, 1.22, 15.63], [5.73, 11.28, 16.02], [5.73, 7.68, 16.86], [4.09, 9.76, 17.23], [5.73, 4.0, 17.34], [4.09, 1.93, 17.71], [4.09, 5.52, 18.55], [5.73, 6.98, 18.95], [5.73, 10.66, 18.95], [5.73, 1.28, 19.06], [4.09, 8.26, 19.52], [5.73, 3.25, 19.96], [4.09, 10.24, 20.43], [4.09, 0.86, 20.54], [4.09, 4.53, 20.54], [5.73, 6.0, 20.93], [5.72, 9.63, 21.75], [4.11, 7.52, 22.11], [5.7, 1.77, 22.24], [4.1, 3.84, 22.67], [4.01, 0.36, 23.58], [5.7, 10.31, 23.87], [5.78, 6.56, 23.92], [5.81, 4.44, 24.12], [4.07, 9.0, 24.16], [5.68, 2.42, 24.67], [4.17, 7.22, 25.31], [4.2, 4.82, 25.54], [4.07, 1.34, 25.58], [5.57, 11.21, 25.91], [9.01, 7.84, 7.24], [7.37, 9.39, 7.44], [9.01, 3.89, 7.73], [7.37, 2.05, 7.97], [7.37, 5.4, 8.7], [9.0, 6.97, 9.1], [9.01, 10.64, 9.02], [9.01, 1.25, 9.22], [7.37, 8.21, 9.83], [9.01, 3.24, 10.2], [7.37, 10.22, 10.58], [7.37, 0.82, 10.71], [7.37, 4.53, 10.74], [9.01, 5.98, 11.08], [9.01, 9.62, 11.95], [7.37, 7.52, 12.31], [9.01, 1.76, 12.43], [7.37, 3.83, 12.8], [7.37, 0.24, 13.64], [9.01, 10.29, 14.03], [9.01, 6.62, 14.04], [9.01, 4.48, 14.14], [7.37, 9.01, 14.61], [9.01, 2.5, 15.05], [7.37, 7.04, 15.52], [7.37, 4.9, 15.62], [7.37, 1.22, 15.63], [9.01, 11.28, 16.02], [9.01, 7.68, 16.86], [7.37, 9.76, 17.23], [9.01, 4.0, 17.34], [7.37, 1.93, 17.71], [7.37, 5.52, 18.55], [9.01, 6.98, 18.95], [9.01, 10.66, 18.95], [9.01, 1.28, 19.06], [7.37, 8.26, 19.52], [9.01, 3.25, 19.96], [7.37, 10.24, 20.43], [7.37, 0.86, 20.54], [7.37, 4.53, 20.54], [9.02, 5.98, 20.97], [9.01, 9.62, 21.74], [7.38, 7.5, 22.13], [8.97, 1.71, 22.25], [7.36, 3.87, 22.6], [7.28, 0.24, 23.47], [8.96, 10.27, 23.83], [9.21, 6.57, 24.01], [9.03, 4.47, 23.84], [7.34, 8.95, 24.15], [8.99, 2.49, 24.66], [7.39, 7.23, 25.39], [7.59, 4.82, 25.38], [7.31, 1.3, 25.44], [8.85, 11.27, 25.69], [7.14, 2.7, 37.6], [4.74, 10.63, 37.23], [4.85, 2.18, 37.03], [9.17, 1.05, 37.15], [2.33, 0.32, 36.84], [6.74, 0.5, 36.63], [3.01, 2.28, 35.37], [7.21, 2.52, 35.12], [3.83, 9.48, 34.82], [4.95, 0.58, 34.74], [8.12, 11.43, 34.5], [2.51, 0.18, 34.26], [2.04, 9.65, 33.07], [2.98, 2.24, 32.84], [6.15, 1.55, 32.56], [0.74, 0.3, 32.49], [3.87, 11.13, 32.11], [8.12, 11.42, 31.95], [4.35, 1.71, 30.76], [2.09, 9.66, 30.58], [1.96, 1.24, 30.24], [6.31, 0.06, 30.14], [6.27, 3.17, 29.93], [3.91, 11.22, 29.44], [3.39, 9.09, 28.49], [4.18, 2.02, 28.32], [7.79, 1.23, 28.24], [2.14, 11.12, 27.64], [5.38, 10.47, 27.5], [6.31, 2.99, 27.47], [3.87, 6.54, 37.6], [1.46, 2.95, 37.23], [1.57, 6.02, 37.03], [5.89, 4.89, 37.15], [8.88, 4.16, 36.84], [3.47, 4.34, 36.63], [9.56, 6.12, 35.37], [3.94, 6.36, 35.12], [0.56, 1.81, 34.82], [1.68, 4.42, 34.74], [4.85, 3.75, 34.5], [9.06, 4.02, 34.26], [8.59, 1.97, 33.07], [9.53, 6.08, 32.84], [2.88, 5.39, 32.56], [7.29, 4.14, 32.49], [0.65, 3.46, 32.19], [4.82, 3.73, 31.96], [1.06, 5.48, 30.72], [8.74, 1.97, 30.59], [8.42, 5.11, 30.15], [3.08, 3.98, 29.99], [2.9, 7.02, 29.85], [0.66, 3.4, 29.65], [0.44, 1.36, 28.33], [0.9, 5.63, 28.16], [4.21, 4.84, 27.35], [8.33, 4.33, 26.92], [1.68, 3.15, 27.12], [2.73, 7.03, 27.41], [0.59, 10.38, 37.6], [8.01, 6.79, 37.23], [8.12, 9.86, 37.03], [2.62, 8.73, 37.15], [5.6, 8.0, 36.84], [0.19, 8.18, 36.63], [6.29, 9.96, 35.37], [0.66, 10.2, 35.12], [7.11, 5.64, 34.82], [8.23, 8.26, 34.74], [1.57, 7.59, 34.5], [5.78, 7.86, 34.26], [5.31, 5.81, 33.07], [6.26, 9.92, 32.84], [9.43, 9.22, 32.56], [4.01, 7.97, 32.49], [7.16, 7.25, 32.21], [1.56, 7.53, 31.96], [7.61, 9.37, 30.86], [5.23, 5.82, 30.57], [5.14, 9.01, 30.27], [9.52, 7.7, 30.29], [9.54, 10.85, 29.88], [7.01, 7.31, 29.74], [6.5, 5.25, 28.45], [7.59, 9.43, 28.41], [0.88, 8.7, 28.11], [5.33, 7.51, 27.88], [8.45, 6.99, 27.85], [9.4, 10.72, 27.47]], "largest_force_eV_per_A": 0.026}, "notes_on_the_results": {"warnings": ["The Fermi level has reached r²SCAN's own conduction band, whose carriers hold it back, so the barriers are less sure. The edges are read just behind the relaxed atoms.", "The joined cell has rearranged, moving an atom of O in SrIn₂O₄ by 1.5 Å, and another search could end elsewhere.", "The crystals have begun to react or mix, and the values include that. These atoms have lost at least half of their shortest bonds to their own crystal, and are bonded to the other: 1 O of SrIn₂O₄ (from In to Al)."]}, "run_times": ["structure search with the learned potential PET-MAD and D3 (258 atoms): 1,366 s on 16 vCPUs (AMD EPYC).", "r²SCAN+rVV10 potentials and edges of a bulk crystal in our DFT code (28 atoms): 10 s on 16 vCPUs (AMD EPYC).", "HSE06 band edges of a bulk crystal in our DFT code (28 atoms): 8 s on 60 vCPUs (AMD EPYC).", "r²SCAN+rVV10 relaxation of a slab in our DFT code, 7 runs (90 to 258 atoms): 118 to 1,145 s each on 16 vCPUs (AMD EPYC, Intel Xeon).", "r²SCAN+rVV10 single point of a slab in our DFT code, 4 runs (168 to 258 atoms): 247 to 976 s each on 60 vCPUs (Intel Xeon).", "r²SCAN+rVV10 single point of a slab in our DFT code, 3 runs (90 to 168 atoms): 106 to 467 s each on 16 vCPUs (AMD EPYC, Intel Xeon)."]}